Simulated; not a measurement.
{"formula": "Pa2S3", "space_group": "Pnma", "property": "Bader charges", "method": {"name": "r²SCAN, with Bader's analysis of the density", "program": "our DFT code", "known_error": "In our tests on over 100 crystals, our DFT code's and VASP's mean charges of an element differed by 0.01 e in the median, and by about 0.3 e at most, in perchlorates, where our DFT code's match a calculation with all the electrons."}, "notes": ["Sites are numbered by element in the order of the structure's list, and are given only where an element's atoms differ by 0.05 e or more.", "A Bader charge is not an oxidation state: in a salt it's usually smaller, and in an alloy it also counts how the atoms share the space.", "Our own script averages the atoms' charges, and gives any maximum of the density on a bond between two like atoms of a non-metal or metalloid to those atoms.", "Electrons between the atoms, as in an electride, count as an atom's unless the density has a maximum there.", "The values leave out spin–orbit coupling.", "The remaining notes are on the crystal's structure and ground state.", "Few compounds of Pa have been made, so a missing competing phase is likelier than usual.", "A partly filled 5f shell has several states in r²SCAN, and a calculation can end in one that is up to 0.1 eV per atom above the lowest, with another gap and another ranking of the magnetic orders.", "r²SCAN puts the filled 5f levels of protactinium too high and the empty ones too low, which can close a gap.", "r²SCAN can give a metal moments that are too large, or that the real one lacks, and can choose the wrong order."], "caution": "The crystal's structure or ground state is in some doubt; see the notes after the results.", "values": {"mean_charges_e": {"Pa": 1.91, "S": -1.27}, "charges_of_unlike_sites_e": {"Pa1": 1.87, "Pa2": 1.95, "S1": -1.3, "S2": -1.23, "S3": -1.29}, "mean_basin_volumes_Å3": {"Pa": 20.4, "S": 22.3}}, "structure": {"cell": {"a": 10.697, "b": 3.787, "c": 10.656}, "sites": [["Pa", "4c", 0.0159, 0.25, 0.1838], ["Pa", "4c", 0.1966, 0.25, 0.5094], ["S", "4c", 0.1229, 0.25, 0.9453], ["S", "4c", 0.2773, 0.25, 0.2074], ["S", "4c", 0.4493, 0.25, 0.8753]], "relaxed_in": "r²SCAN", "starting_structure": "a guess, made by putting other elements into another crystal's structure, and relaxing or resizing it with learned potentials"}, "ground_state": {"method": "r²SCAN", "program": "our DFT code", "energy_above_hull_meV_per_atom": 0, "magnetic_order": "antiferromagnetic"}, "notes_on_the_results": {"notes": ["The remaining notes are on the crystal's structure and ground state.", "The ground state's moments on protactinium are the spins alone, without the orbital moments that spin–orbit coupling brings. The real moments on protactinium, and their order, may be quite different, or they may vanish.", "Spin–orbit coupling takes the ground state's density of states at the Fermi level from 0.52 to 0.87 per eV per atom. So large a change may come from a sharp peak, and is then unreliable."]}, "run_times": {"this_property": ["Our DFT code, r²SCAN single point with Bader charges (20 atoms, 224 k-points, spin-polarised): 3.0 min on 16 vCPUs (AMD EPYC)."]}}